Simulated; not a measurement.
{"material": "P6₃/mmc Cd(10-11) on F-43m ZnTe(110)", "family": "metals on semiconductors and insulators", "design": {"substrate": "ZnTe", "film": "Cd", "fit": 1}, "method": "One abrupt interface between two stoichiometric slabs in vacuum, at 0 K, with the film strained to the substrate. Indices are on the axes of each space group's standard setting. Each crystal was relaxed beforehand in r²SCAN+rVV10 in VASP. The learned potential PET-MAD ranked its faces and endings, and with D3 chose the arrangement, and but for magnetic metals and some other magnets set the film's thinning and inner displacements and each slab's far face, which DFT holds as they are. r²SCAN+rVV10 in our DFT code (PAW, 480 eV, dipole correction) relaxed up to 6 Å on each side of the interface, and the same atoms of each slab alone, for up to three pairs of endings. The values are those of the pair with the highest work of separation less the cost of its two cuts, which is the potential's less what the bare slabs gain in DFT. Band edges are those of the unstrained bulk crystals in HSE06, plus any spin–orbit shift from r²SCAN in VASP, lined up by the atoms' potentials in each slab's middle, and followed to the interface along any field there.", "check_against_measurements": {"summary": "The barriers were compared with published measurements on 249 pairs, whatever face was measured and with a pair's two barriers related by its measured gap, and were 0.45 eV off for electrons and 0.53 for holes (root mean square), with the largest misses on wide gaps. Their differences between two substrates under one metal beat predicting none, though for electrons only narrowly without the gaps of over 5 eV, but those between two metals on one substrate didn't: they were 0.44 eV off against 0.38, though 70% of those measured at 0.2 eV or more had the right sign. The works were compared with those of 62 pairs, mostly from liquid drops on ceramics or glass and then raised by 28% (the median by which the solid metals' calculated surface energies exceed their liquids' measured surface tensions), and were 0.76 J/m² too high on average, most of all on nitrides, SiC and diamond, and their differences were worse than predicting none (1.04 against 0.54 J/m²). The dipole is unchecked. Where two metals' barriers were calculated to differ by 0.65 eV or more, the measured difference was typically a third of that, so a ranking of metals is the calculation's, and may not hold in real contacts. The 25 electron barriers that were calculated at 0.6 eV or less, with 1.5 eV or more for holes, were 0.5 eV too low on average. About a fifth of the library was added after this comparison: most of its magnets, ordered alloys and semimetals, every crystal of over 24 atoms, and those with Pr, Nd or a noble gas. Eleven electron barriers with those metals, seven of them Cr's, were then 0.77 eV off, or 0.43 without Cr on BN, which was 2.2 eV too low. Three more were stopped unfinished.", "properties": {"electron barrier": {"bar": "missed, with an error in a change of substrate of 0.63 eV, against a bar of 0.40 and 1.31 for predicting no change", "least_change_taken_as_resolved": "0.65 eV"}, "hole barrier": {"bar": "missed, with an error in a change of substrate of 0.80 eV, against a bar of 0.40 and 1.71 for predicting no change", "least_change_taken_as_resolved": "0.8 eV"}}, "failed": {"a barrier's change between two metals on one substrate": "an error of 0.44 eV, against a bar of 0.40 and 0.38 for predicting no change", "work of separation": "an error in a change of 1.04 J/m², against a bar of 0.45 and 0.54 for predicting no change"}}, "known_limit": "Against measurements of liquid metals on crystals with a gap, this method's works of separation did worse than predicting no change. They are those of ideal, clean faces, and can be many times the measured ones, above all on diamond, SiC and nitrides. Our DFT code often warns that a k-mesh, which is shifted off Γ, lacks the crystal's symmetry. For 107 bulk crystals with that warning, the HSE06 gaps were within 0.1 eV of VASP's. Its effect on the slabs is untested.", "warnings": ["Nothing tests how far the two crystals would react in time, or whether this interface could be grown. Other faces, endings or oxygen contents can give very different values."], "substrate": {"formula": "ZnTe", "space_group": "F-43m", "lattice_lengths_A": [6.085, 6.085, 6.085], "face": "(110)", "cells_in_the_ending": 1, "outer_planes_before_relaxing": "ZnTe, ZnTe at 2.2 Å", "on_the_relaxed_bare_face": "each element's outermost atom lies at a depth of 0.0 Å for Te and 0.7 Å for Zn", "hse06_gap_eV": 2.03, "r2scan_rvv10_gap_without_spin_orbit_coupling_eV": 1.83, "spin_orbit_coupling_included": true, "bare_ionisation_energy_eV": 5.37, "bare_electron_affinity_eV": 3.33}, "film": {"formula": "Cd", "space_group": "P6_3/mmc", "lattice_lengths_A": [2.981, 2.981, 5.549], "face": "(10-11)", "cells_in_the_ending": 1, "outer_planes_before_relaxing": "Cd, Cd at 0.4 Å, Cd at 2.3 Å, Cd at 2.7 Å", "note": "The lattice lengths are the unstrained crystal's, and the bare levels the strained film's.", "bare_work_function_eV": 4.11}, "fit": "3 cells of Cd(10-11) on 2 of ZnTe(110), with [1-10-1] along [1-1-2], in 52.4 Å² and 66 atoms; the film is strained by −0.6% and −3.8% in the plane and +3.4% along its normal", "values": {"electron_barrier_eV": 1.22, "hole_barrier_eV": 0.82, "work_of_separation_J_per_m2": 0.67, "shortest_distance_across_A": 2.67, "interface_dipole_eV": -0.44}, "standard_errors": {}, "definitions": {"electron_barrier_eV": "The substrate's conduction edge less the Fermi level.", "hole_barrier_eV": "The Fermi level less the substrate's valence edge.", "work_of_separation_J_per_m2": "The energy to part the interface into two relaxed slabs, with the film still strained.", "shortest_distance_across_A": "The shortest distance between an atom of the substrate and one of the film.", "interface_dipole_eV": "How far joining raises the film's levels against the substrate's, from where a common vacuum level puts them."}, "search": ["the learned potential PET-MAD, with D3's dispersion, relaxed 32 placings of 2 pairs of endings, and has a work of separation of 0.67 J/m² for this one", "ZnTe ends, before relaxing and in one cell of its face, in ZnTe, ZnTe at 2.2 Å", "Cd ends, before relaxing and in one cell of its face, in Cd, Cd at 0.4 Å, Cd at 2.3 Å, Cd at 2.7 Å"], "other_endings": ["in the same DFT with Cd ending in Cd, Cd at 2.0 Å, Cd at 2.3 Å, which ranks 0.04 J/m² behind: electron barrier 1.24 eV, hole barrier 0.79 eV, dipole −0.62 eV and work of separation 0.69 J/m², with a bare work function of 3.96 eV for Cd and Cd–Zn nearest across (its joined cell's furthest atom, of Cd, moved 1.56 Å; less sure, for a rearranged joined cell)"], "bonding": "shortest distance across 2.67 Å (Cd–Zn, the film's atom first); contacts within 1.17 times their covalent radii and 0.7 Å of both atoms' shortest: Cd–Zn 7.6 per nm² at 2.67–3.10 Å, Cd–Te 3.8 per nm² at 2.92–3.15 Å", "structure": {"cell_A": [[4.303, 6.085, 0.0], [-4.303, 6.085, 0.0], [0.0, 0.0, 43.2]], "symbols": "Zn Te Zn Te Zn Te Zn Te Zn Te Zn Te Zn Te Zn Te Zn Te Zn Te Zn Te Zn Te Zn Te Zn Te Zn Te Zn Te Zn Te Zn Te Cd Cd Cd Cd Cd Cd Cd Cd Cd Cd Cd Cd Cd Cd Cd Cd Cd Cd Cd Cd Cd Cd Cd Cd Cd Cd Cd Cd Cd Cd", "substrate_atoms": 36, "positions_from_the_learned_potential_A": [[-0.01, 11.7, 7.36], [2.15, 4.4, 6.63], [2.15, 3.06, 8.89], [-0.0, 1.53, 8.99], [0.0, 6.07, 11.14], [2.15, 4.55, 11.1], [2.15, 3.04, 13.26], [0.0, 1.52, 13.26], [0.0, 0.0, 15.41], [2.15, 4.56, 15.41], [2.15, 3.04, 17.57], [-0.0, 1.52, 17.57], [-0.0, 12.16, 19.7], [2.15, 4.57, 19.7], [-2.16, 9.06, 21.79], [-0.02, 1.52, 21.86], [4.22, 6.1, 24.02], [2.13, 4.49, 23.94], [-0.01, 5.62, 7.36], [-2.15, 4.4, 6.63], [-2.15, 3.06, 8.89], [-0.0, 7.61, 8.99], [0.0, 12.16, 11.14], [-2.15, 4.55, 11.1], [-2.15, 3.04, 13.26], [0.0, 7.61, 13.26], [0.0, 6.09, 15.41], [-2.15, 4.56, 15.41], [-2.15, 3.04, 17.57], [0.0, 7.61, 17.57], [0.0, 6.09, 19.7], [-2.15, 4.57, 19.72], [-2.14, 3.07, 21.88], [0.02, 7.62, 21.85], [0.05, 6.13, 24.02], [-2.15, 4.58, 24.06], [0.59, 4.94, 36.57], [0.58, 8.24, 36.1], [2.01, 6.25, 34.07], [0.58, 3.43, 33.59], [0.57, 7.34, 31.6], [2.01, 4.57, 31.08], [2.02, 8.53, 29.16], [0.59, 5.87, 28.61], [2.02, 3.88, 26.83], [2.08, 7.37, 25.77], [3.46, 4.94, 36.57], [-0.86, 2.16, 36.1], [-3.73, 6.25, 34.07], [-0.86, 9.51, 33.59], [-0.86, 1.25, 31.6], [0.58, 10.63, 31.03], [0.58, 2.51, 29.25], [3.42, 5.93, 28.6], [0.59, 10.03, 26.97], [0.61, 1.35, 26.23], [-2.28, 4.94, 36.57], [-2.29, 8.24, 36.1], [-0.86, 6.25, 34.07], [-2.29, 3.43, 33.59], [-2.3, 7.34, 31.6], [-0.86, 4.56, 31.06], [-0.84, 8.56, 29.25], [-2.28, 5.95, 28.62], [-0.86, 3.93, 26.87], [-0.77, 7.45, 26.21]], "relaxed_positions_A": [[-0.01, 11.7, 7.36], [2.15, 4.4, 6.63], [2.15, 3.06, 8.89], [-0.0, 1.53, 8.99], [0.0, 6.07, 11.14], [2.15, 4.55, 11.1], [2.15, 3.04, 13.26], [0.0, 1.52, 13.26], [0.0, 0.0, 15.41], [2.15, 4.56, 15.41], [2.15, 3.04, 17.57], [0.0, 1.52, 17.57], [-0.0, 12.17, 19.72], [2.15, 4.57, 19.7], [-2.16, 9.07, 21.79], [-0.02, 1.52, 21.86], [4.21, 6.13, 24.05], [2.12, 4.53, 23.92], [-0.01, 5.62, 7.36], [-2.15, 4.4, 6.63], [-2.15, 3.06, 8.89], [-0.0, 7.61, 8.99], [0.0, 12.16, 11.14], [-2.15, 4.55, 11.1], [-2.15, 3.04, 13.26], [0.0, 7.61, 13.26], [0.0, 6.09, 15.41], [-2.15, 4.56, 15.41], [-2.15, 3.04, 17.57], [0.0, 7.61, 17.57], [-0.0, 6.09, 19.72], [-2.15, 4.57, 19.72], [-2.15, 3.08, 21.89], [0.01, 7.63, 21.85], [0.05, 6.16, 24.04], [-2.16, 4.6, 24.06], [0.61, 5.03, 36.63], [0.6, 8.34, 36.16], [2.03, 6.34, 34.13], [0.6, 3.52, 33.64], [0.59, 7.43, 31.65], [2.03, 4.65, 31.15], [2.03, 8.49, 29.12], [0.6, 5.82, 28.56], [2.03, 3.8, 26.74], [2.04, 7.31, 25.93], [3.48, 5.03, 36.63], [-0.84, 2.25, 36.16], [-3.7, 6.34, 34.13], [-0.84, 9.6, 33.64], [-0.84, 1.34, 31.65], [0.59, 10.66, 31.09], [0.59, 2.51, 29.25], [3.45, 5.84, 28.58], [0.59, 9.96, 26.88], [0.59, 1.29, 26.31], [-2.26, 5.03, 36.63], [-2.27, 8.34, 36.16], [-0.84, 6.34, 34.13], [-2.27, 3.52, 33.64], [-2.28, 7.43, 31.65], [-0.84, 4.58, 31.1], [-0.83, 8.58, 29.26], [-2.27, 5.9, 28.6], [-0.85, 3.86, 26.83], [-0.82, 7.38, 26.28]], "largest_force_eV_per_A": 0.02}, "run_times": ["structure search with the learned potential PET-MAD and D3 (66 atoms): 110 s on 16 vCPUs (AMD EPYC).", "r²SCAN+rVV10 potentials and edges of a bulk crystal in our DFT code (2 atoms): 4 s on 16 vCPUs (AMD EPYC).", "HSE06 band edges of a bulk crystal in our DFT code (2 atoms): 26 s on 16 vCPUs (Intel Xeon).", "r²SCAN+rVV10 relaxation of a slab in our DFT code, 5 runs (30 to 66 atoms): 37 to 173 s each on 16 vCPUs (Intel Xeon).", "r²SCAN+rVV10 single point of a slab in our DFT code, 5 runs (30 to 66 atoms): 83 to 483 s each on 16 vCPUs (Intel Xeon)."]}